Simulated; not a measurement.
{"formula": "Ir4Al8B", "space_group": "I4_1/acd", "property": "plasma frequency and Fermi velocity", "method": {"name": "r²SCAN", "program": "The DFT code and BoltzTraP2 26.3.1", "known_error": "In our tests on 28 metals, its plasma frequencies missed the measured ones by 13% in the median and were mostly too high, most of all in the magnets Fe and FeSn, at 1.7 and 2.6 times the measured."}, "notes": ["BoltzTraP2 interpolated the bands from 210 irreducible k-points. The sums over the Fermi surface are at 300 K, without spin–orbit coupling. The plasma frequency is Drude's, unscreened. All electrons are taken to have one mean free path λ, which isn't calculated. Correlations that make electrons heavier are left out."], "structure": {"origin_choice": 2, "cell": {"a": 8.511, "c": 21.034}, "sites": [["Ir", "16d", 0, 0.25, 0.0213], ["Ir", "16f", 0.1793, 0.4293, 0.125], ["Al", "32g", 0.0584, 0.0351, 0.3123], ["Al", "32g", 0.0631, 0.0311, 0.4411], ["B", "8b", 0, 0.25, 0.125]], "relaxed_in": "r²SCAN", "starting_structure": "a guess, made by putting other elements into another crystal's structure, and relaxing or resizing it with learned potentials"}, "values": {"plasma_frequency_eV": 1.93, "rms_fermi_velocity_1e5_m_per_s": 2.55, "resistivity_times_mean_free_path_1e-16_ohm_m2": 36.2, "lowest_plasma_frequency_eV": 1.22, "highest_plasma_frequency_eV": 2.21, "resistivity_times_mean_free_path_along_best_axis_1e-16_ohm_m2": 28.0, "resistivity_times_mean_free_path_along_worst_axis_1e-16_ohm_m2": 87.3}, "ground_state": {"method": "r²SCAN", "program": "dft", "energy_above_hull_meV_per_atom": 0, "magnetic_order": "none"}, "notes_on_the_results": {"notes": ["The plasma frequency is 2.21 eV in the ab plane and 1.22 along c, with a root mean square of 1.93. On their own k-mesh, these sums have 0.32 states per eV and atom at the Fermi level.", "The resistivity times λ is 28.0 × 10⁻¹⁶ Ω m² in the ab plane and 87.3 along c, with a harmonic mean of 36.2.", "The remaining notes are on the crystal's structure and ground state.", "The ground state's Fermi level lies about 0.6 eV below a gap of about 0.9 eV, with 4 holes between them for every 52 atoms."]}, "run_times": {"this_property": ["r²SCAN single point with band energies, 7 runs (52 atoms, 75 k-points): from 35 s (bands at 20 k-points) to 6.1 min (bands at 320 k-points) on 16 vCPUs (Intel Xeon), summing to 18 min.", "BoltzTraP2, band interpolation and Boltzmann transport, 4 runs (52 atoms, 8 bands): from 3 s (20 irreducible k-points) to 3 s (210 irreducible k-points) on 4 vCPUs, summing to 12 s.", "Together these used 4.9 vCPU-hours."]}}